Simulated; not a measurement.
{"formula": "Ag2PdF8", "space_group": "P2_1/c", "property": "orbital make-up of the electronic states", "method": {"name": "r²SCAN, with Löwdin's projections of the states", "program": "our DFT code", "known_error": "In our tests on 61 crystals, our DFT code and VASP agreed within 0.05 eV on a centre and 1 point on a share nine times in ten, but another choice of orbitals often changes a share by 10 to 60% of itself, and typically moves a centre by 0.1 eV, or by 0.3 for an early metal's d and 0.7 for a metal's p."}, "notes": ["Our DFT code projects the states on free atoms' orbitals, made orthogonal by Löwdin's method, and our own script averages over energy, so counts and shares are approximate.", "A shell's centre is the mean energy of the middle 80% of its filled states, over all its element's atoms, and its marks are the means around their 10% and 90% points. Its count includes its share of the bonds, so a formally empty shell has one too.", "What a shell has below the lowest energy that is counted, as in the 2s bands of N, O and F, is left out, so its count can be short.", "Energies are from the valence-band top, and states are counted down to −12 eV. A shell may have gaps between its marks, so its centre is a mean and needn't be a level. Weight in a distant band can pull a mark far out, and the centre too.", "The shares of the highest filled and the lowest empty state are means over any states that are degenerate with them. Those within 0.3 eV can differ, since a flatter band nearby can outweigh that state.", "The rest of the states lies in shells that aren't named, such as most elements' outer s, or in no orbital, as between the atoms. Most metals' empty p shells aren't projected on, so their neighbours' counts and shares take in part of that weight.", "The remaining notes are on the crystal's structure and ground state.", "r²SCAN can choose the wrong magnetic order, or give one to a crystal that really has none."], "caution": "The crystal's structure or ground state is in some doubt; see the notes after the results.", "structure": {"cell": {"a": 4.508, "b": 11.695, "c": 6.831, "beta": 128.94}, "sites": [["Ag", "4e", 0.2748, 0.1902, 0.5341], ["Pd", "2a", 0, 0, 0], ["F", "4e", 0.0768, 0.5995, 0.3108], ["F", "4e", 0.0948, 0.13, 0.8719], ["F", "4e", 0.4008, 0.7233, 0.1366], ["F", "4e", 0.5231, 0.521, 0.7914]], "relaxed_in": "r²SCAN", "starting_structure": "a guess, made by putting other elements into another crystal's structure, and relaxing or resizing it with learned potentials"}, "values": {"filled_shells": {"Ag 4d": {"electrons_per_atom": 9.3, "centre_eV": -2.19, "lower_mark_eV": -4.6, "upper_mark_eV": -0.5}, "Pd 4d": {"electrons_per_atom": 7.6, "centre_eV": -3.88, "lower_mark_eV": -6.6, "upper_mark_eV": -0.8}, "F 2p": {"electrons_per_atom": 5.5, "centre_eV": -3.2, "lower_mark_eV": -5.7, "upper_mark_eV": -0.9}}, "shares_within_0.3_eV_of_the_valence_band_top_percent": {"F 2p": 47, "Ag 4d": 45, "Pd 4d": 6, "the rest": 2}, "shares_within_0.3_eV_of_the_conduction_band_bottom_percent": {"Ag 4d": 47, "F 2p": 38, "Pd 4d": 11, "the rest": 4}, "shares_of_the_highest_filled_state_percent": {"Ag 4d": 50, "F 2p": 45, "Pd 4d": 4, "the rest": 1}, "shares_of_the_lowest_empty_state_percent": {"Ag 4d": 44, "F 2p": 37, "Pd 4d": 15, "the rest": 5}, "other_spins_edge_below_the_valence_band_top_eV": 0.09, "other_spins_edge_above_the_conduction_band_bottom_eV": 1.09, "top_and_bottom_have_opposite_spins": false}, "ground_state": {"method": "r²SCAN", "program": "our DFT code", "energy_above_hull_meV_per_atom": 32, "magnetic_order": "ferromagnetic"}, "notes_on_the_results": {"notes": ["The remaining notes are on the crystal's structure and ground state.", "Without a U, the gap in r²SCAN of a compound with moments on an open d shell can be several times too narrow."]}, "run_times": {"this_property": ["Our DFT code, r²SCAN single point with density of states (22 atoms, 126 k-points, 660-point k-mesh for the density of states, spin-polarised): 98 s on 16 vCPUs (AMD EPYC)."]}}